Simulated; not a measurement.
{"formula": "NaSr3TaS6", "space_group": "R-3c", "property": "Bader charges", "method": {"name": "r²SCAN, with Bader's analysis of the density", "program": "our DFT code", "known_error": "In our tests on over 100 crystals, our DFT code's and VASP's mean charges of an element differed by 0.01 e in the median, and by about 0.3 e at most, in perchlorates, where our DFT code's match a calculation with all the electrons."}, "notes": ["A Bader charge is not an oxidation state: in a salt it's usually smaller, and in an alloy it also counts how the atoms share the space.", "Our own script averages the atoms' charges, and gives any maximum of the density on a bond between two like atoms of a non-metal or metalloid to those atoms.", "The values leave out spin–orbit coupling.", "The remaining notes are on the crystal's structure and ground state.", "The gap in r²SCAN is typically 20 to 30% too narrow, by our tests.", "With spin–orbit coupling a gap in r²SCAN is usually too narrow, so it needn't be nearer the real one than the gap without."], "structure": {"cell": {"a": 11.465, "c": 13.835}, "sites": [["Na", "6a", 0, 0, 0.25], ["Sr", "18e", 0.3735, 0, 0.25], ["Ta", "6b", 0, 0, 0], ["S", "36f", 0.0292, 0.1878, 0.3967]], "relaxed_in": "r²SCAN", "starting_structure": "a guess, made by putting other elements into another crystal's structure, and relaxing or resizing it with learned potentials"}, "values": {"mean_charges_e": {"Na": 0.86, "Sr": 1.56, "Ta": 2.26, "S": -1.3}, "mean_basin_volumes_Å3": {"Na": 9.3, "Sr": 18.8, "Ta": 11.7, "S": 30.9}}, "ground_state": {"method": "r²SCAN", "program": "our DFT code", "energy_above_hull_meV_per_atom": 6, "magnetic_order": "none"}, "run_times": {"this_property": ["Our DFT code, r²SCAN single point with Bader charges (22 atoms, 108 k-points): 17 s on 16 vCPUs (Intel Xeon)."]}}